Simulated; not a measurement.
{"material": "4H SiC(11-20) on Ia-3 In₂O₃(100)", "family": "junctions of semiconductors and insulators", "design": {"substrate": "In2O3", "film": "SiC 4H", "fit": 1}, "method": "One abrupt interface between two stoichiometric slabs in vacuum, at 0 K, with the film strained to the substrate. Indices are on the axes of each space group's standard setting. Each crystal was relaxed beforehand in r²SCAN+rVV10 in VASP. The learned potential PET-MAD ranked its faces and endings, and with D3 chose the arrangement, and but for magnetic metals and some other magnets set the film's thinning and inner displacements and each slab's far face, which DFT holds as they are. r²SCAN+rVV10 in our DFT code (PAW, 480 eV, dipole correction) relaxed up to 6 Å on each side of the interface, and the same atoms of each slab alone, for up to three pairs of endings. The values are those of the pair with the highest work of separation less the cost of its two cuts, which is the potential's less what the bare slabs gain in DFT. That pair's bare substrate is then looked up in a table, made once beforehand, of the slabs that this library's calculations relaxed for the same cut of that face. The lowest in the same cell and on the same k-mesh is taken, unless one on another mesh, or in a smaller cell that tiles this one, is clearly lower. Any with more paired anions is passed over. The table's slab is run as it stands, in this cell and on this k-mesh, and here it's 0.41 J/m² lower than the search's own. So the work of separation, the substrate's bare levels and the dipole are that slab's. The bare film is the search's own, and may not be its lowest. The field that carries the joined cell's band edges to the interface is still fitted with the search's own slab. Band edges are those of the unstrained bulk crystals in HSE06, plus any spin–orbit shift, lined up by the atoms' potentials in each slab's middle, and followed to the interface along any field there. The spin–orbit shifts of In₂O₃ are from r²SCAN in VASP.", "check_against_measurements": {"summary": "The valence offsets were compared with published measurements on 103 pairs, whatever face was measured, and the conduction offsets on 40, many of them derived from measured gaps. They were 0.91 and 0.93 eV off (root mean square). Half of the valence offsets were within 0.38 eV, but 19 missed by over 1 eV, and the worst by 3.9 eV. Sorted afterwards, those with a face that is said to be made neutral by a partly filled plane, or with a warning of a field, did no better than predicting no change, and those with a gap of over 6 eV were about 1.2 eV off. The work and the dipole are unchecked. About a fifth of the library was added after this comparison: most of its magnets, ordered alloys and semimetals, every crystal of over 24 atoms, and those with Pr, Nd or a noble gas.", "properties": {"valence offset": {"bar": "missed, with a mean error in a change of 0.92 eV, against a bar of 0.35 and 1.76 for predicting no change", "least_change_taken_as_resolved": "0.95 eV"}, "conduction offset": {"bar": "missed, with a mean error in a change of 0.70 eV, against a bar of 0.35 and 1.42 for predicting no change", "least_change_taken_as_resolved": "0.95 eV"}}}, "warnings": ["Only those faces of In₂O₃ that have small cells were tried, so it may have one of lower energy.", "Nothing tests how far the two crystals would react in time, or whether this interface could be grown. Other faces, endings or oxygen contents can give very different values."], "caution": "Some of these results are doubtful; see the notes after them.", "substrate": {"formula": "In2O3", "space_group": "Ia-3", "lattice_lengths_A": [10.15, 10.15, 10.15], "face": "(100)", "cells_in_the_ending": 1, "outer_planes_before_relaxing": "O, In₂ at 1.2 Å, In₂ at 1.5 Å, O₇ at 2.4 Å (the cut goes through a plane of O₈, and leaves it partly filled, with O)", "on_the_relaxed_bare_face": "each element's outermost atom lies at a depth of 0.0 Å for O and 1.2 Å for In", "hse06_gap_eV": 2.6, "r2scan_rvv10_gap_without_spin_orbit_coupling_eV": 1.61, "spin_orbit_coupling_included": true, "bare_ionisation_energy_eV": 8.24, "bare_electron_affinity_eV": 5.64}, "film": {"formula": "SiC", "space_group": "P6_3mc (4H)", "lattice_lengths_A": [3.074, 3.074, 10.063], "face": "(11-20)", "cells_in_the_ending": 1, "outer_planes_before_relaxing": "Si₄C₄, Si₄C₄ at 1.5 Å", "on_the_relaxed_bare_face": "each element's outermost atom lies at a depth of 0.0 Å for C and 0.2 Å for Si", "note": "The lattice lengths are the unstrained crystal's, and the bare levels the strained film's.", "hse06_gap_eV": 3.14, "r2scan_rvv10_gap_without_spin_orbit_coupling_eV": 2.57, "spin_orbit_coupling_included": false, "bare_ionisation_energy_eV": 6.45, "bare_electron_affinity_eV": 3.31}, "fit": "2 cells of SiC(11-20) on 1 of In₂O₃(100), with [1-100] along [001], in 103.0 Å² and 352 atoms; the film is strained by +0.9% and −4.7% in the plane and +1.2% along its normal", "values": {"valence_offset_eV": 2.09, "conduction_offset_eV": 2.63, "work_of_separation_J_per_m2": 1.97, "shortest_distance_across_A": 1.62, "interface_dipole_eV": 0.3, "alignment": "staggered (type II), with the lower conduction edge in In₂O₃ and the higher valence edge in SiC"}, "standard_errors": {"valence_offset_eV": 0.2, "conduction_offset_eV": 0.2, "interface_dipole_eV": 0.2}, "definitions": {"valence_offset_eV": "The film's valence edge less the substrate's.", "conduction_offset_eV": "The film's conduction edge less the substrate's.", "work_of_separation_J_per_m2": "The energy to part the interface into two relaxed slabs, with the film still strained.", "shortest_distance_across_A": "The shortest distance between an atom of the substrate and one of the film.", "interface_dipole_eV": "How far joining raises the film's levels against the substrate's, from where a common vacuum level puts them.", "standard_errors": "Rough allowances for tied endings, a field in a slab, charge in r²SCAN's bands or a semimetal's gap on the k-mesh. They aren't statistical, and leave out the method's own error."}, "search": ["the learned potential PET-MAD, with D3's dispersion, relaxed 48 placings of 2 pairs of endings, and has a work of separation of 2.53 J/m² for this one, against its own bare slabs", "In₂O₃ ends, before relaxing and in one cell of its face, in O, In₂ at 1.2 Å, In₂ at 1.5 Å, O₇ at 2.4 Å (the cut goes through a plane of O₈, and leaves it partly filled, with O)", "SiC ends, before relaxing and in one cell of its face, in Si₄C₄, Si₄C₄ at 1.5 Å"], "other_endings": ["with In₂O₃ ending in O₂, In₂ at 1.2 Å, In₂ at 1.5 Å, O₆ at 2.3 Å (the cut goes through a plane of O₈, and leaves it partly filled, with O₂), the search's own cells rank 0.22 J/m² behind in the same DFT, and that pair was taken no further"], "bonding": "shortest distance across 1.62 Å (Si–O, the film's atom first); contacts within 1.17 times their covalent radii and 0.7 Å of both atoms' shortest: Si–O 3.9 per nm² at 1.62–1.71 Å, C–In 3.9 per nm² at 2.13–2.18 Å", "structure": {"cell_A": [[10.15, 0.0, 0.0], [0.0, 10.15, 0.0], [0.0, 0.0, 53.76]], "symbols": "O In In In In O O O O O O O O O O O In In In In In In In In O O O O O O O O O O O O In In In In In In In In O O O O O O O O O O O O In In In In In In In In O O O O O O O O O O O O In In In In In In In In O O O O O O O O O O O O In In In In In In In In O O O O O O O O O O O O In In In In In In In In O O O O O O O O O O O O In In In In In In In In O O O O O O O O O O O In In In In O Si Si Si Si C C C C Si Si Si Si C C C C Si Si Si Si C C C C Si Si Si Si C C C C Si Si Si Si C C C C Si Si Si Si C C C C Si Si Si Si C C C C Si Si Si Si C C C C Si Si Si Si C C C C Si Si Si Si C C C C Si Si Si Si C C C C Si Si Si Si C C C C Si Si Si Si C C C C Si Si Si Si C C C C Si Si Si Si C C C C Si Si Si Si C C C C Si Si Si Si C C C C Si Si Si Si C C C C Si Si Si Si C C C C Si Si Si Si C C C C Si Si Si Si C C C C Si Si Si Si C C C C Si Si Si Si C C C C Si Si Si Si C C C C", "substrate_atoms": 160, "positions_from_the_learned_potential_A": [[9.06, 6.18, 6.8], [4.91, 7.55, 8.32], [9.81, 7.58, 8.01], [2.46, 0.05, 8.54], [8.01, 5.12, 8.21], [1.59, 8.31, 8.45], [9.25, 3.57, 9.01], [6.76, 7.0, 8.56], [3.76, 1.6, 8.9], [3.71, 6.11, 9.1], [8.89, 9.05, 9.09], [6.85, 0.97, 9.1], [6.5, 4.15, 9.29], [1.1, 1.17, 9.55], [9.12, 6.37, 9.68], [4.01, 9.01, 9.4], [7.69, 7.78, 10.4], [7.72, 2.53, 10.12], [2.57, 2.4, 10.47], [2.56, 7.49, 10.35], [5.23, 0.53, 10.24], [10.04, 4.73, 10.55], [10.08, 9.92, 10.52], [5.19, 5.23, 10.44], [9.01, 1.28, 11.41], [3.97, 3.8, 11.34], [6.16, 8.99, 11.32], [1.17, 6.22, 11.36], [3.58, 1.02, 11.72], [1.59, 8.98, 11.6], [6.66, 6.25, 11.66], [8.54, 3.94, 11.78], [3.91, 6.59, 11.8], [6.3, 1.67, 11.78], [8.94, 8.68, 11.94], [1.24, 3.5, 11.71], [2.58, 5.07, 12.59], [7.54, 0.09, 12.58], [9.78, 2.54, 12.94], [0.34, 7.61, 12.92], [5.43, 7.64, 12.89], [4.77, 2.49, 12.94], [7.59, 5.09, 13.25], [2.55, 10.12, 13.24], [6.28, 3.51, 14.02], [3.87, 8.58, 14.02], [1.2, 1.57, 14.02], [8.95, 6.64, 14.02], [6.64, 9.04, 14.11], [8.58, 1.11, 14.11], [3.51, 3.96, 14.11], [1.57, 6.19, 14.11], [1.11, 8.95, 14.47], [6.19, 6.28, 14.47], [3.96, 1.2, 14.47], [9.04, 3.87, 14.47], [2.54, 2.54, 15.44], [2.54, 7.61, 15.44], [7.61, 7.61, 15.44], [7.61, 2.54, 15.44], [0.0, 5.42, 15.44], [5.08, 9.81, 15.44], [5.08, 4.73, 15.44], [0.0, 0.34, 15.44], [3.96, 6.28, 16.41], [9.04, 8.95, 16.41], [1.11, 3.87, 16.41], [6.19, 1.2, 16.41], [8.58, 6.19, 16.78], [6.64, 3.96, 16.78], [1.57, 1.11, 16.78], [3.51, 9.04, 16.78], [8.95, 1.57, 16.87], [1.2, 6.64, 16.87], [3.87, 3.51, 16.87], [6.28, 8.58, 16.87], [7.61, 0.0, 17.64], [2.54, 5.08, 17.64], [4.73, 7.61, 17.98], [5.42, 2.54, 17.98], [0.34, 2.54, 17.98], [9.81, 7.61, 17.98], [2.54, 0.0, 18.32], [7.61, 5.08, 18.32], [1.2, 8.58, 19.09], [8.95, 3.51, 19.09], [6.28, 6.64, 19.09], [3.87, 1.57, 19.09], [1.57, 3.96, 19.18], [3.51, 6.19, 19.18], [8.58, 9.04, 19.18], [6.64, 1.11, 19.18], [6.19, 3.87, 19.55], [1.11, 1.2, 19.55], [9.04, 6.28, 19.55], [3.96, 8.95, 19.55], [7.61, 7.61, 20.52], [7.61, 2.54, 20.52], [2.54, 2.54, 20.52], [2.54, 7.61, 20.52], [5.08, 0.34, 20.52], [0.0, 4.73, 20.52], [0.0, 9.81, 20.52], [5.08, 5.42, 20.52], [9.04, 1.2, 21.49], [3.96, 3.87, 21.49], [6.19, 8.95, 21.49], [1.11, 6.28, 21.49], [3.51, 1.11, 21.86], [1.57, 9.04, 21.86], [6.64, 6.19, 21.86], [8.58, 3.96, 21.86], [3.87, 6.64, 21.95], [6.28, 1.57, 21.95], [8.95, 8.58, 21.95], [1.2, 3.51, 21.95], [2.55, 5.04, 22.67], [7.6, 0.02, 22.67], [9.8, 2.55, 23.02], [0.35, 7.58, 23.01], [5.4, 7.65, 23.02], [4.7, 2.51, 23.03], [7.63, 5.13, 23.37], [2.61, 10.06, 23.36], [6.22, 3.63, 23.99], [3.89, 8.52, 24.31], [1.21, 1.48, 23.99], [8.95, 6.65, 24.31], [6.58, 9.13, 24.21], [8.53, 1.21, 24.3], [3.47, 3.82, 24.29], [1.58, 6.14, 24.16], [1.19, 8.86, 24.55], [6.2, 6.37, 24.61], [3.97, 1.11, 24.8], [9.0, 3.88, 24.74], [2.42, 2.36, 25.56], [2.52, 7.51, 25.63], [7.59, 7.78, 25.51], [7.38, 2.63, 25.44], [0.12, 5.38, 25.52], [5.06, 9.67, 25.76], [4.94, 4.92, 25.42], [0.0, 0.21, 25.32], [3.62, 5.95, 26.57], [8.96, 9.13, 26.4], [1.36, 3.89, 26.46], [6.31, 1.14, 26.61], [6.24, 3.93, 26.71], [1.07, 1.18, 26.78], [3.49, 8.74, 27.24], [8.37, 2.17, 28.31], [0.93, 6.8, 26.81], [3.38, 2.46, 28.21], [6.35, 8.53, 27.02], [7.72, 10.07, 27.71], [2.02, 5.43, 27.9], [5.41, 2.58, 27.96], [0.24, 2.7, 27.92], [10.09, 4.75, 28.38], [0.01, 2.92, 46.71], [0.41, 8.0, 46.72], [1.78, 5.44, 46.69], [8.8, 0.36, 46.7], [0.23, 4.65, 46.96], [0.2, 9.73, 46.96], [1.96, 7.17, 46.89], [8.61, 2.1, 46.89], [2.71, 2.77, 45.4], [2.79, 7.85, 45.4], [9.57, 5.32, 45.42], [1.0, 0.24, 45.42], [2.78, 4.65, 45.37], [2.72, 9.73, 45.37], [9.58, 7.2, 45.37], [1.0, 2.13, 45.37], [0.18, 2.79, 43.79], [0.25, 7.86, 43.79], [1.95, 5.32, 43.79], [8.63, 0.25, 43.79], [0.22, 4.67, 43.82], [0.21, 9.75, 43.82], [1.97, 7.22, 43.81], [8.6, 2.14, 43.81], [2.73, 2.78, 42.25], [2.77, 7.86, 42.25], [9.56, 5.32, 42.26], [1.02, 0.24, 42.26], [2.75, 4.67, 42.25], [2.74, 9.74, 42.25], [9.57, 7.21, 42.25], [1.0, 2.14, 42.25], [0.19, 2.78, 40.7], [0.23, 7.86, 40.7], [1.94, 5.32, 40.7], [8.64, 0.25, 40.7], [0.21, 4.67, 40.7], [0.21, 9.75, 40.7], [1.95, 7.21, 40.7], [8.62, 2.14, 40.7], [2.73, 2.78, 39.15], [2.77, 7.86, 39.14], [9.55, 5.32, 39.14], [1.02, 0.25, 39.14], [2.75, 4.67, 39.14], [2.75, 9.75, 39.15], [9.57, 7.21, 39.15], [1.01, 2.14, 39.15], [0.19, 2.78, 37.59], [0.23, 7.86, 37.59], [1.94, 5.32, 37.59], [8.64, 0.25, 37.59], [0.21, 4.67, 37.59], [0.21, 9.75, 37.59], [1.95, 7.21, 37.59], [8.62, 2.14, 37.59], [2.73, 2.78, 36.03], [2.77, 7.86, 36.03], [9.55, 5.32, 36.03], [1.02, 0.25, 36.03], [2.75, 4.67, 36.03], [2.75, 9.75, 36.03], [9.57, 7.21, 36.03], [1.01, 2.14, 36.03], [0.19, 2.79, 34.47], [0.23, 7.84, 34.46], [1.93, 5.32, 34.47], [8.64, 0.25, 34.48], [0.2, 4.67, 34.47], [0.21, 9.74, 34.48], [1.96, 7.21, 34.5], [8.62, 2.14, 34.47], [2.72, 2.78, 32.91], [2.75, 7.85, 32.92], [9.56, 5.33, 32.88], [1.02, 0.25, 32.93], [2.74, 4.65, 32.92], [2.74, 9.75, 32.93], [9.57, 7.22, 32.9], [1.0, 2.14, 32.92], [0.2, 2.8, 31.34], [0.29, 7.82, 31.25], [1.91, 5.34, 31.36], [8.67, 0.26, 31.34], [0.2, 4.66, 31.31], [0.23, 9.73, 31.31], [1.91, 7.13, 31.51], [8.63, 2.12, 31.33], [2.78, 2.81, 29.72], [3.6, 8.55, 28.84], [9.4, 5.34, 29.75], [1.27, 0.36, 30.01], [2.79, 4.67, 29.78], [2.86, 9.81, 29.78], [9.53, 7.15, 29.82], [1.07, 2.13, 29.85], [5.08, 2.92, 46.71], [5.49, 8.0, 46.72], [6.85, 5.44, 46.69], [3.72, 0.36, 46.7], [5.31, 4.65, 46.96], [5.27, 9.73, 46.96], [7.04, 7.17, 46.89], [3.53, 2.1, 46.89], [7.78, 2.77, 45.4], [7.87, 7.85, 45.4], [4.49, 5.32, 45.42], [6.08, 0.24, 45.42], [7.85, 4.65, 45.37], [7.79, 9.73, 45.37], [4.5, 7.2, 45.37], [6.07, 2.13, 45.37], [5.25, 2.79, 43.79], [5.32, 7.86, 43.79], [7.02, 5.32, 43.79], [3.55, 0.25, 43.79], [5.29, 4.67, 43.82], [5.28, 9.75, 43.82], [7.05, 7.22, 43.81], [3.53, 2.14, 43.81], [7.8, 2.78, 42.25], [7.85, 7.86, 42.25], [4.48, 5.32, 42.26], [6.09, 0.24, 42.26], [7.83, 4.67, 42.25], [7.82, 9.74, 42.25], [4.5, 7.21, 42.25], [6.08, 2.14, 42.25], [5.27, 2.78, 40.7], [5.3, 7.86, 40.7], [7.01, 5.32, 40.7], [3.56, 0.25, 40.7], [5.29, 4.67, 40.7], [5.29, 9.75, 40.7], [7.03, 7.21, 40.7], [3.54, 2.14, 40.7], [7.81, 2.78, 39.15], [7.84, 7.86, 39.14], [4.47, 5.32, 39.14], [6.1, 0.25, 39.14], [7.82, 4.67, 39.14], [7.82, 9.75, 39.15], [4.49, 7.21, 39.15], [6.08, 2.14, 39.15], [5.27, 2.78, 37.59], [5.3, 7.86, 37.59], [7.01, 5.32, 37.59], [3.56, 0.25, 37.59], [5.29, 4.67, 37.59], [5.29, 9.75, 37.59], [7.03, 7.21, 37.59], [3.54, 2.14, 37.59], [7.81, 2.78, 36.03], [7.84, 7.86, 36.03], [4.47, 5.32, 36.03], [6.1, 0.25, 36.03], [7.82, 4.67, 36.03], [7.82, 9.75, 36.03], [4.49, 7.21, 36.03], [6.08, 2.14, 36.03], [5.27, 2.79, 34.49], [5.3, 7.85, 34.49], [7.02, 5.32, 34.47], [3.55, 0.25, 34.48], [5.29, 4.67, 34.49], [5.28, 9.74, 34.5], [7.03, 7.21, 34.49], [3.54, 2.14, 34.47], [7.82, 2.79, 32.9], [7.85, 7.85, 32.94], [4.45, 5.33, 32.96], [6.11, 0.26, 32.99], [7.83, 4.67, 32.93], [7.84, 9.75, 32.91], [4.48, 7.21, 32.95], [6.08, 2.15, 32.93], [5.24, 2.82, 31.39], [5.25, 7.85, 31.37], [7.01, 5.29, 31.33], [3.55, 0.25, 31.38], [5.26, 4.71, 31.39], [5.24, 9.72, 31.48], [6.96, 7.19, 31.41], [3.55, 2.15, 31.33], [7.8, 2.83, 29.76], [7.99, 7.87, 30.09], [4.33, 5.55, 30.04], [6.19, 0.32, 30.19], [7.77, 4.6, 29.87], [7.74, 9.66, 29.83], [4.48, 7.29, 29.78], [6.11, 2.07, 29.92]], "relaxed_positions_A": [[9.06, 6.18, 6.8], [4.91, 7.55, 8.32], [9.81, 7.58, 8.01], [2.46, 0.05, 8.54], [8.01, 5.12, 8.21], [1.59, 8.31, 8.45], [9.25, 3.57, 9.01], [6.76, 7.0, 8.56], [3.76, 1.6, 8.9], [3.71, 6.11, 9.1], [8.89, 9.05, 9.09], [6.85, 0.97, 9.1], [6.5, 4.15, 9.29], [1.1, 1.17, 9.55], [9.12, 6.37, 9.68], [4.01, 9.01, 9.4], [7.69, 7.78, 10.4], [7.72, 2.53, 10.12], [2.57, 2.4, 10.47], [2.56, 7.49, 10.35], [5.23, 0.53, 10.24], [10.04, 4.73, 10.55], [10.08, 9.92, 10.52], [5.19, 5.23, 10.44], [9.01, 1.28, 11.41], [3.97, 3.8, 11.34], [6.16, 8.99, 11.32], [1.17, 6.22, 11.36], [3.58, 1.02, 11.72], [1.59, 8.98, 11.6], [6.66, 6.25, 11.66], [8.54, 3.94, 11.78], [3.91, 6.59, 11.8], [6.3, 1.67, 11.78], [8.94, 8.68, 11.94], [1.24, 3.5, 11.71], [2.58, 5.07, 12.59], [7.54, 0.09, 12.58], [9.78, 2.54, 12.94], [0.34, 7.61, 12.92], [5.43, 7.64, 12.89], [4.77, 2.49, 12.94], [7.59, 5.09, 13.25], [2.55, 10.12, 13.24], [6.28, 3.51, 14.02], [3.87, 8.58, 14.02], [1.2, 1.57, 14.02], [8.95, 6.64, 14.02], [6.64, 9.04, 14.11], [8.58, 1.11, 14.11], [3.51, 3.96, 14.11], [1.57, 6.19, 14.11], [1.11, 8.95, 14.47], [6.19, 6.28, 14.47], [3.96, 1.2, 14.47], [9.04, 3.87, 14.47], [2.54, 2.54, 15.44], [2.54, 7.61, 15.44], [7.61, 7.61, 15.44], [7.61, 2.54, 15.44], [0.0, 5.42, 15.44], [5.08, 9.81, 15.44], [5.08, 4.73, 15.44], [0.0, 0.34, 15.44], [3.96, 6.28, 16.41], [9.04, 8.95, 16.41], [1.11, 3.87, 16.41], [6.19, 1.2, 16.41], [8.58, 6.19, 16.78], [6.64, 3.96, 16.78], [1.57, 1.11, 16.78], [3.51, 9.04, 16.78], [8.95, 1.57, 16.87], [1.2, 6.64, 16.87], [3.87, 3.51, 16.87], [6.28, 8.58, 16.87], [7.61, 0.0, 17.64], [2.54, 5.08, 17.64], [4.73, 7.61, 17.98], [5.42, 2.54, 17.98], [0.34, 2.54, 17.98], [9.81, 7.61, 17.98], [2.54, 0.0, 18.32], [7.61, 5.08, 18.32], [1.2, 8.58, 19.09], [8.95, 3.51, 19.09], [6.28, 6.64, 19.09], [3.87, 1.57, 19.09], [1.57, 3.96, 19.18], [3.51, 6.19, 19.18], [8.58, 9.04, 19.18], [6.64, 1.11, 19.18], [6.19, 3.87, 19.55], [1.11, 1.2, 19.55], [9.04, 6.28, 19.55], [3.96, 8.95, 19.55], [7.61, 7.61, 20.52], [7.61, 2.54, 20.52], [2.54, 2.54, 20.52], [2.54, 7.61, 20.52], [5.08, 0.34, 20.52], [0.0, 4.73, 20.52], [0.0, 9.81, 20.52], [5.08, 5.42, 20.52], [9.04, 1.2, 21.49], [3.96, 3.87, 21.49], [6.19, 8.95, 21.49], [1.11, 6.28, 21.49], [3.51, 1.11, 21.86], [1.57, 9.04, 21.86], [6.64, 6.19, 21.86], [8.58, 3.96, 21.86], [3.87, 6.64, 21.95], [6.28, 1.57, 21.95], [8.95, 8.58, 21.95], [1.2, 3.51, 21.95], [2.55, 5.04, 22.69], [7.6, 0.02, 22.7], [9.8, 2.56, 23.04], [0.35, 7.58, 23.03], [5.4, 7.65, 23.03], [4.7, 2.5, 23.05], [7.63, 5.13, 23.38], [2.62, 10.07, 23.38], [6.23, 3.62, 24.0], [3.9, 8.53, 24.31], [1.22, 1.49, 24.0], [8.94, 6.66, 24.31], [6.59, 9.12, 24.21], [8.52, 1.23, 24.3], [3.47, 3.81, 24.3], [1.57, 6.14, 24.16], [1.19, 8.87, 24.54], [6.2, 6.36, 24.61], [3.97, 1.11, 24.79], [9.0, 3.9, 24.73], [2.43, 2.36, 25.6], [2.52, 7.53, 25.65], [7.58, 7.77, 25.54], [7.39, 2.64, 25.47], [0.11, 5.4, 25.54], [5.07, 9.67, 25.77], [4.93, 4.92, 25.44], [0.01, 0.22, 25.32], [3.61, 5.96, 26.58], [8.96, 9.12, 26.38], [1.35, 3.9, 26.46], [6.31, 1.14, 26.62], [6.23, 3.94, 26.71], [1.05, 1.18, 26.79], [3.5, 8.76, 27.22], [8.36, 2.18, 28.29], [0.93, 6.82, 26.82], [3.37, 2.47, 28.18], [6.36, 8.55, 27.04], [7.76, 10.08, 27.71], [2.01, 5.43, 27.93], [5.41, 2.58, 27.97], [0.23, 2.71, 27.93], [10.08, 4.76, 28.38], [-0.0, 2.92, 46.72], [0.4, 8.0, 46.72], [1.77, 5.44, 46.7], [8.79, 0.36, 46.7], [0.22, 4.65, 46.96], [0.18, 9.73, 46.97], [1.95, 7.17, 46.89], [8.6, 2.1, 46.89], [2.7, 2.78, 45.4], [2.78, 7.85, 45.4], [9.56, 5.32, 45.42], [0.99, 0.24, 45.42], [2.77, 4.66, 45.37], [2.71, 9.73, 45.37], [9.57, 7.2, 45.38], [0.99, 2.13, 45.37], [0.17, 2.79, 43.8], [0.24, 7.86, 43.8], [1.94, 5.32, 43.79], [8.62, 0.25, 43.79], [0.21, 4.67, 43.82], [0.2, 9.75, 43.82], [1.96, 7.22, 43.81], [8.59, 2.14, 43.81], [2.72, 2.78, 42.26], [2.76, 7.86, 42.26], [9.55, 5.32, 42.26], [1.01, 0.25, 42.26], [2.74, 4.67, 42.25], [2.73, 9.74, 42.25], [9.56, 7.21, 42.26], [0.99, 2.14, 42.26], [0.18, 2.78, 40.7], [0.22, 7.86, 40.7], [1.93, 5.32, 40.7], [8.63, 0.25, 40.7], [0.2, 4.67, 40.7], [0.2, 9.75, 40.7], [1.94, 7.21, 40.7], [8.61, 2.14, 40.7], [2.72, 2.78, 39.15], [2.76, 7.86, 39.15], [9.54, 5.32, 39.15], [1.01, 0.25, 39.15], [2.74, 4.67, 39.15], [2.74, 9.75, 39.15], [9.56, 7.21, 39.15], [1.0, 2.14, 39.15], [0.18, 2.78, 37.59], [0.22, 7.86, 37.59], [1.93, 5.32, 37.59], [8.63, 0.25, 37.59], [0.2, 4.67, 37.59], [0.2, 9.75, 37.59], [1.94, 7.21, 37.59], [8.61, 2.14, 37.59], [2.72, 2.78, 36.04], [2.76, 7.86, 36.04], [9.54, 5.32, 36.03], [1.01, 0.25, 36.03], [2.74, 4.67, 36.03], [2.74, 9.75, 36.04], [9.56, 7.21, 36.04], [1.0, 2.14, 36.04], [0.18, 2.79, 34.48], [0.22, 7.85, 34.46], [1.92, 5.32, 34.47], [8.63, 0.25, 34.48], [0.2, 4.68, 34.47], [0.2, 9.74, 34.47], [1.94, 7.21, 34.5], [8.61, 2.14, 34.47], [2.71, 2.78, 32.91], [2.73, 7.85, 32.92], [9.55, 5.32, 32.88], [1.01, 0.25, 32.93], [2.73, 4.65, 32.92], [2.72, 9.75, 32.94], [9.57, 7.23, 32.89], [0.99, 2.14, 32.92], [0.19, 2.8, 31.34], [0.27, 7.82, 31.24], [1.92, 5.33, 31.35], [8.67, 0.26, 31.33], [0.19, 4.66, 31.3], [0.23, 9.73, 31.29], [1.91, 7.14, 31.48], [8.63, 2.12, 31.32], [2.78, 2.8, 29.7], [3.63, 8.54, 28.82], [9.39, 5.33, 29.76], [1.25, 0.34, 29.96], [2.81, 4.67, 29.77], [2.85, 9.79, 29.77], [9.51, 7.15, 29.79], [1.08, 2.11, 29.85], [5.07, 2.92, 46.72], [5.48, 8.0, 46.72], [6.84, 5.44, 46.7], [3.71, 0.36, 46.7], [5.3, 4.65, 46.96], [5.26, 9.73, 46.97], [7.03, 7.17, 46.89], [3.52, 2.1, 46.89], [7.77, 2.78, 45.4], [7.86, 7.85, 45.4], [4.48, 5.32, 45.42], [6.07, 0.24, 45.42], [7.84, 4.66, 45.37], [7.78, 9.73, 45.37], [4.49, 7.2, 45.38], [6.06, 2.13, 45.37], [5.24, 2.79, 43.8], [5.31, 7.86, 43.8], [7.01, 5.32, 43.79], [3.54, 0.25, 43.79], [5.28, 4.67, 43.82], [5.27, 9.75, 43.82], [7.04, 7.22, 43.81], [3.52, 2.14, 43.81], [7.79, 2.78, 42.26], [7.84, 7.86, 42.26], [4.47, 5.32, 42.26], [6.08, 0.25, 42.26], [7.82, 4.67, 42.25], [7.81, 9.74, 42.25], [4.49, 7.21, 42.26], [6.07, 2.14, 42.26], [5.26, 2.78, 40.7], [5.29, 7.86, 40.7], [7.0, 5.32, 40.7], [3.55, 0.25, 40.7], [5.28, 4.67, 40.7], [5.28, 9.75, 40.7], [7.02, 7.21, 40.7], [3.53, 2.14, 40.7], [7.8, 2.78, 39.15], [7.83, 7.86, 39.15], [4.46, 5.32, 39.15], [6.09, 0.25, 39.15], [7.81, 4.67, 39.15], [7.81, 9.75, 39.15], [4.48, 7.21, 39.15], [6.07, 2.14, 39.15], [5.26, 2.78, 37.59], [5.29, 7.86, 37.59], [7.0, 5.32, 37.59], [3.55, 0.25, 37.59], [5.28, 4.67, 37.59], [5.28, 9.75, 37.59], [7.02, 7.21, 37.59], [3.53, 2.14, 37.59], [7.8, 2.78, 36.04], [7.83, 7.86, 36.04], [4.46, 5.32, 36.03], [6.09, 0.25, 36.03], [7.81, 4.67, 36.03], [7.81, 9.75, 36.04], [4.48, 7.21, 36.04], [6.07, 2.14, 36.04], [5.26, 2.79, 34.49], [5.29, 7.85, 34.48], [7.01, 5.31, 34.47], [3.55, 0.25, 34.48], [5.28, 4.67, 34.49], [5.27, 9.74, 34.5], [7.02, 7.21, 34.48], [3.53, 2.14, 34.47], [7.81, 2.79, 32.9], [7.84, 7.85, 32.93], [4.44, 5.33, 32.96], [6.11, 0.26, 32.99], [7.82, 4.67, 32.92], [7.83, 9.75, 32.9], [4.46, 7.21, 32.95], [6.07, 2.15, 32.93], [5.23, 2.81, 31.39], [5.23, 7.83, 31.37], [7.0, 5.28, 31.34], [3.54, 0.24, 31.38], [5.25, 4.7, 31.39], [5.23, 9.71, 31.48], [6.95, 7.18, 31.4], [3.54, 2.14, 31.33], [7.79, 2.83, 29.76], [7.95, 7.85, 30.04], [4.38, 5.52, 29.99], [6.16, 0.31, 30.17], [7.73, 4.62, 29.83], [7.72, 9.65, 29.82], [4.51, 7.27, 29.74], [6.11, 2.07, 29.93]], "largest_force_eV_per_A": 0.072}, "notes_on_the_results": {"warnings": ["The slab of In₂O₃ carries a field, by which its levels are put 0.39 eV lower at the interface than in its middle. The values are less sure for that.", "Alone, the slab of In₂O₃ has states deep in its gap, as a face that isn't fully reconstructed does. Its bare levels, the dipole and the work may therefore be far from a real surface's, and so may the line-up where the crystals hardly bond.", "In r²SCAN's narrower gaps the two crystals' bands overlap, so charge that passes between them may make the offsets too small.", "The joined cell has rearranged, moving an atom of O in In₂O₃ by 2.1 Å and an atom of Si in SiC by 1.5 Å, and another search could end elsewhere.", "The crystals have begun to react or mix, and the values include that. These atoms have lost at least half of their shortest bonds to their own crystal, and are bonded to the other: 2 O of In₂O₃ (from In to Si).", "Alone, the slab of In₂O₃ has rearranged, moving an atom of O by 2.9 Å. Its bare levels are that slab's, and the work is measured against it.", "The method joins the film to the table's slab again only where under 0.5 J/m² of work is left, so this joined cell is the search's own, and may not be the lowest. A lower one would have a higher work, and could have another line-up and dipole.", "The comparison with measurements had each search's own bare slabs and joined cell, so it doesn't test a work that is found this way."]}, "run_times": ["structure search with the learned potential PET-MAD and D3 (352 atoms): 1,735 s on 16 vCPUs (AMD EPYC).", "r²SCAN+rVV10 potentials and edges of a bulk crystal in our DFT code, 2 runs (8 to 40 atoms): 9 to 42 s each on 16 vCPUs (AMD EPYC, Intel Xeon).", "HSE06 band edges of a bulk crystal in our DFT code (40 atoms): 15 s on 60 vCPUs (AMD EPYC).", "HSE06 band edges of a bulk crystal in our DFT code (8 atoms): 6 s on 16 vCPUs (AMD EPYC).", "r²SCAN+rVV10 relaxation of a slab in our DFT code, 5 runs (160 to 352 atoms): 172 to 1,516 s each on 16 vCPUs (AMD EPYC, Intel Xeon).", "r²SCAN+rVV10 single point of a slab in our DFT code, 5 runs (160 to 352 atoms): 58 to 623 s each on 16 vCPUs (AMD EPYC, Intel Xeon).", "r²SCAN+rVV10 single point of the table's slab in our DFT code (160 atoms): 185 s on 16 vCPUs (Intel Xeon).", "HSE06 band edges of In₂O₃, at listed points and over the zone, in our DFT code (40 atoms): 23 s on 16 vCPUs (Intel Xeon).", "HSE06 band edges of SiC, at listed points and over the zone, in our DFT code (8 atoms): 7 s on 16 vCPUs (AMD EPYC)."]}